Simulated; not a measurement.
{"series": "Local modes of B_Si–B_Si in 3C-SiC, by charge", "what_changes": "the charge", "about": "These values are gathered from the members' own records, and the series may have further members that aren't given here. A pair of members is compared in the methods that have both. The methods disagree on it if two put it in opposite orders, each by more than any stated margin, and it's otherwise too close to tell if one is within that margin. Signs are counted likewise. A percentage is null where the mean size is within the margin. Agreement between methods doesn't show that they're right.", "quantities": [{"quantity": "the harmonic wavenumber of the highest local vibrational mode of the defect's light atoms and their neighbours, in cm⁻¹", "methods_and_checks": ["Plane-wave PAW DFT in VASP, by finite displacements, in cells of 64 to 224 sites. Each method relaxes the defect itself, on one fixed lattice. A mode counts as local only outside the host's phonon bands, so a defect with none may still vibrate faster than one whose mode lies in a gap between them. Another method's value is for the mode that is highest in r²SCAN, though it may not be that method's own highest. It's r²SCAN's value times their ratio, which may be from a smaller cell or fewer k-points. A small v is a vacancy. For modes of heavier atoms, r²SCAN passed a check against 45 measured lines in semiconductors, with none in an oxide. It found no mode for one. Its harmonic values of the rest were 2.0% off on average and 9% at worst, and its changes between defects in one host were 8% off, with the right sign in 269 of the 270 that were over 3%. HSE06 was about 2% off, and PBEsol and RPBE 3 to 4% too low."], "members": [{"member": "-1", "note": "In r²SCAN it lies in the gap between the host's phonon bands, from 644 to 743 cm⁻¹. It's mostly a motion of the atoms about the light ones.", "r²SCAN": 716.0, "HSE06": 721.0, "RPBE": 714.0}, {"member": "0", "note": "In r²SCAN it lies 1% above the host's phonon bands, but so near them that the longest longitudinal optical waves, which the cell lacks, may reach it. The light atom with the largest share is B (44%), which is nearest to C at 1.60 Å and C at 1.71 Å.", "r²SCAN": 975.0, "HSE06": 1021.0, "PBEsol": 961.0, "RPBE": 962.0}], "agreement": {"margin": 10.0, "all methods": {"on_each_member's_sign": {"agree": 2, "disagree": 0}, "on_each_pair's_order": {"agree": 1, "disagree": 0}}, "HSE06 against r²SCAN": {"on_each_member's_sign": {"agree": 2, "disagree": 0}, "on_each_pair's_order": {"agree": 1, "disagree": 0}, "mean_difference": 25.5, "mean_absolute_difference_as_percent_of_the_mean_size": 3.0, "mean_absolute_difference_in_changes_between_members_as_percent_of_their_mean_size": 15.8}, "RPBE against r²SCAN": {"on_each_member's_sign": {"agree": 2, "disagree": 0}, "on_each_pair's_order": {"agree": 1, "disagree": 0}, "mean_difference": -7.5, "mean_absolute_difference_as_percent_of_the_mean_size": 0.9, "mean_absolute_difference_in_changes_between_members_as_percent_of_their_mean_size": 4.2}}}]}